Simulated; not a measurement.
{"formula": "Sr6GeO8", "space_group": "Fm-3m", "property": "orbital make-up of the electronic states", "method": {"name": "r²SCAN, with Löwdin's projections of the states", "program": "our DFT code", "known_error": "In our tests on 61 crystals, our DFT code and VASP agreed within 0.05 eV on a centre and 1 point on a share nine times in ten, but another choice of orbitals often changes a share by 10 to 60% of itself, and typically moves a centre by 0.1 eV, or by 0.3 for an early metal's d and 0.7 for a metal's p."}, "notes": ["Our DFT code projects the states on free atoms' orbitals, made orthogonal by Löwdin's method, and our own script averages over energy, so counts and shares are approximate.", "A shell's centre is the mean energy of the middle 80% of its filled states, over all its element's atoms, and its marks are the means around their 10% and 90% points. Its count includes its share of the bonds, so a formally empty shell has one too.", "What a shell has below the lowest energy that is counted, as in the 2s bands of N, O and F, is left out, so its count can be short.", "Energies are from the valence-band top, and states are counted down to −12 eV, or −17 for Ge 4s. A shell may have gaps between its marks, so its centre is a mean and needn't be a level. Weight in a distant band can pull a mark far out, and the centre too.", "The shares of the highest filled and the lowest empty state are means over any states that are degenerate with them. Those within 0.3 eV can differ, since a flatter band nearby can outweigh that state.", "The rest of the states lies in shells that aren't named, such as most elements' outer s, or in no orbital, as between the atoms. At the lowest empty state it is so large that the named shells are a poor description. Most metals' empty p shells aren't projected on, so their neighbours' counts and shares take in part of that weight.", "The empty d shell of Sr is projected on for the shares, and not for the counts.", "The d shell of Sr is wide enough to take in part of the neighbours' states, so its weight in the filled states can be too high.", "The remaining notes are on the crystal's structure and ground state.", "The gap in r²SCAN is typically 20 to 30% too narrow, by our tests."], "values": {"filled_shells": {"Ge 4s": {"electrons_per_atom": 0.7, "centre_eV": -6.17, "lower_mark_eV": -8.1, "upper_mark_eV": -6.1}, "Ge 4p": {"electrons_per_atom": 1.0, "centre_eV": -3.18, "lower_mark_eV": -3.3, "upper_mark_eV": -3.1}, "O 2p": {"electrons_per_atom": 5.3, "centre_eV": -1.21, "lower_mark_eV": -2.9, "upper_mark_eV": -0.3}}, "shares_within_0.3_eV_of_the_valence_band_top_percent": {"O 2p": 93, "Sr 4d": 4, "the rest": 3}, "shares_within_0.3_eV_of_the_conduction_band_bottom_percent": {"Sr 4d": 44, "Ge 4s": 15, "O 2p": 4, "the rest": 38}, "shares_of_the_highest_filled_state_percent": {"O 2p": 95, "Sr 4d": 2, "the rest": 3}, "shares_of_the_lowest_empty_state_percent": {"Sr 4d": 44, "Ge 4s": 15, "the rest": 41}}, "structure": {"cell": {"a": 10.017}, "sites": [["Sr", "24d", 0, 0.25, 0.25], ["Ge", "4a", 0, 0, 0], ["O", "8c", 0.25, 0.25, 0.25], ["O", "24e", 0.1994, 0, 0]], "relaxed_in": "r²SCAN", "starting_structure": "a guess, made by putting other elements into a structure that a learned potential had relaxed, and scaling its cell"}, "ground_state": {"method": "r²SCAN", "program": "our DFT code", "energy_above_hull_meV_per_atom": 143, "magnetic_order": "none"}, "run_times": {"this_property": ["Our DFT code, r²SCAN single point with density of states, 2 runs (15 atoms, 5×5×5 k-mesh, 10×10×10 k-mesh for the density of states): 8 to 10 s each on 16 vCPUs (AMD EPYC).", "Of these, the runs added for the analysis of the shells (methods run: r²SCAN) used 2.1 vCPU-minutes.", "Of these, the runs added for the analysis of the band edges (methods run: r²SCAN) used 2.7 vCPU-minutes.", "A calculation may also rest on runs that weren't added for it."]}}